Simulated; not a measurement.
{"material": "Pm-3m SrTiO₃(110) on Fm-3m Mg₂Ge(111)", "family": "junctions of semiconductors and insulators", "design": {"substrate": "Mg2Ge", "film": "SrTiO3", "fit": 1}, "method": "One abrupt interface between two stoichiometric slabs in vacuum, at 0 K, with the film strained to the substrate. Indices are on the axes of each space group's standard setting. Each crystal was relaxed beforehand in r²SCAN+rVV10 in VASP. The learned potential PET-MAD ranked its faces and endings, and with D3 chose the arrangement, and but for magnetic metals and some other magnets set the film's thinning and inner displacements and each slab's far face, which DFT holds as they are. r²SCAN+rVV10 in our DFT code (PAW, 480 eV, dipole correction) relaxed up to 6 Å on each side of the interface, and the same atoms of each slab alone, for up to three pairs of endings. The values are those of the pair with the highest work of separation less the cost of its two cuts, which is the potential's less what the bare slabs gain in DFT. Band edges are those of the unstrained bulk crystals in HSE06, plus any spin–orbit shift from r²SCAN in VASP, lined up by the atoms' potentials in each slab's middle, and followed to the interface along any field there.", "check_against_measurements": {"summary": "The valence offsets were compared with published measurements on 103 pairs, whatever face was measured, and the conduction offsets on 40, many of them derived from measured gaps. They were 0.91 and 0.93 eV off (root mean square). Half of the valence offsets were within 0.38 eV, but 19 missed by over 1 eV, and the worst by 3.9 eV. Sorted afterwards, those with a face that is said to be made neutral by a partly filled plane, or with a warning of a field, did no better than predicting no change, and those with a gap of over 6 eV were about 1.2 eV off. The work and the dipole are unchecked. About a fifth of the library was added after this comparison: most of its magnets, ordered alloys and semimetals, every crystal of over 24 atoms, and those with Pr, Nd or a noble gas.", "properties": {"valence offset": {"bar": "missed, with a mean error in a change of 0.92 eV, against a bar of 0.35 and 1.76 for predicting no change", "least_change_taken_as_resolved": "0.95 eV"}, "conduction offset": {"bar": "missed, with a mean error in a change of 0.70 eV, against a bar of 0.35 and 1.42 for predicting no change", "least_change_taken_as_resolved": "0.95 eV"}}}, "known_limit": "Our DFT code often warns that a k-mesh, which is shifted off Γ, lacks the crystal's symmetry. For 107 bulk crystals with that warning, the HSE06 gaps were within 0.1 eV of VASP's. Its effect on the slabs is untested.", "warnings": ["Nothing tests how far the two crystals would react in time, or whether this interface could be grown. Other faces, endings or oxygen contents can give very different values."], "caution": "Some of these results are doubtful; see the notes after them.", "substrate": {"formula": "Mg2Ge", "space_group": "Fm-3m", "lattice_lengths_A": [6.343, 6.343, 6.343], "face": "(111)", "cells_in_the_ending": 1, "outer_planes_before_relaxing": "Mg, Ge at 0.9 Å, Mg at 1.8 Å", "on_the_relaxed_bare_face": "each element's outermost atom lies at a depth of 0.0 Å for Mg and 0.7 Å for Ge", "hse06_gap_eV": 0.42, "r2scan_rvv10_gap_without_spin_orbit_coupling_eV": 0.39, "spin_orbit_coupling_included": true, "bare_ionisation_energy_eV": 3.28, "bare_electron_affinity_eV": 2.86}, "film": {"formula": "SrTiO3", "space_group": "Pm-3m", "lattice_lengths_A": [3.902, 3.902, 3.902], "face": "(110)", "cells_in_the_ending": 1, "outer_planes_before_relaxing": "O, SrTiO at 1.4 Å, O₂ at 2.8 Å (the cut goes through a plane of O₂, and leaves it partly filled, with O)", "on_the_relaxed_bare_face": "each element's outermost atom lies at a depth of 0.0 Å for O, 1.0 Å for Ti and 1.0 Å for Sr", "note": "The lattice lengths are the unstrained crystal's, and the bare levels the strained film's.", "hse06_gap_eV": 3.34, "r2scan_rvv10_gap_without_spin_orbit_coupling_eV": 2.27, "spin_orbit_coupling_included": true, "bare_ionisation_energy_eV": 7.12, "bare_electron_affinity_eV": 3.79}, "fit": "4 cells of SrTiO₃(110) on 5 of Mg₂Ge(111), with [001] along [1-21], in 87.1 Å² and 245 atoms; the film is strained by +1.6% and −0.5% in the plane and −0.2% along its normal", "values": {"valence_offset_eV": -3.26, "conduction_offset_eV": -0.34, "work_of_separation_J_per_m2": 0.97, "shortest_distance_across_A": 1.94, "interface_dipole_eV": 0.58, "alignment": "staggered (type II), with the lower conduction edge in SrTiO₃ and the higher valence edge in Mg₂Ge"}, "standard_errors": {"valence_offset_eV": 0.2, "conduction_offset_eV": 0.2, "interface_dipole_eV": 0.2}, "definitions": {"valence_offset_eV": "The film's valence edge less the substrate's.", "conduction_offset_eV": "The film's conduction edge less the substrate's.", "work_of_separation_J_per_m2": "The energy to part the interface into two relaxed slabs, with the film still strained.", "shortest_distance_across_A": "The shortest distance between an atom of the substrate and one of the film.", "interface_dipole_eV": "How far joining raises the film's levels against the substrate's, from where a common vacuum level puts them.", "standard_errors": "Rough allowances for tied endings, a field in a slab, charge in r²SCAN's bands or a semimetal's gap on the k-mesh. They aren't statistical, and leave out the method's own error."}, "search": ["the learned potential PET-MAD, with D3's dispersion, relaxed 32 placings, and has a work of separation of 1.11 J/m² for this one", "Mg₂Ge ends, before relaxing and in one cell of its face, in Mg, Ge at 0.9 Å, Mg at 1.8 Å", "SrTiO₃ ends, before relaxing and in one cell of its face, in O, SrTiO at 1.4 Å, O₂ at 2.8 Å (the cut goes through a plane of O₂, and leaves it partly filled, with O)"], "other_endings": [], "bonding": "shortest distance across 1.94 Å (O–Mg, the film's atom first); contacts within 1.17 times their covalent radii and 0.7 Å of both atoms' shortest: O–Mg 4.6 per nm² at 1.94–2.03 Å", "structure": {"cell_A": [[0.0, 7.768, 0.0], [-11.212, -3.884, 0.0], [0.0, 0.0, 57.6]], "symbols": "Mg Ge Mg Mg Ge Mg Mg Ge Mg Mg Ge Mg Mg Ge Mg Mg Ge Mg Mg Ge Mg Mg Ge Mg Mg Ge Mg Mg Ge Mg Mg Ge Mg Mg Ge Mg Mg Ge Mg Mg Ge Mg Mg Ge Mg Mg Ge Mg Mg Ge Mg Mg Ge Mg Mg Ge Mg Mg Ge Mg Mg Ge Mg Mg Ge Mg Mg Ge Mg Mg Ge Mg Mg Ge Mg Mg Ge Mg Mg Ge Mg Mg Ge Mg Mg Ge Mg Mg Ge Mg Mg Ge Mg Mg Ge Mg Mg Ge Mg Mg Ge Mg Mg Ge Mg O Sr Ti O O O Sr Ti O O O Sr Ti O O O Sr Ti O O O Sr Ti O O O Sr Ti O O O Sr Ti O O O Sr Ti O O O Sr Ti O O O Sr Ti O O O Sr Ti O O O Sr Ti O O O Sr Ti O O O Sr Ti O O O Sr Ti O O O Sr Ti O O O Sr Ti O O O Sr Ti O O O Sr Ti O O O Sr Ti O O O Sr Ti O O O Sr Ti O O O Sr Ti O O O Sr Ti O O O Sr Ti O O O Sr Ti O O O Sr Ti O O O Sr Ti O O", "substrate_atoms": 105, "positions_from_the_learned_potential_A": [[-8.97, 2.59, 6.65], [-8.97, -0.0, 7.35], [-6.73, 1.3, 8.35], [-8.97, -0.0, 10.15], [-6.73, 1.29, 11.09], [-8.97, 2.59, 11.99], [-6.73, 1.29, 13.82], [-8.97, 2.59, 14.73], [-8.97, 0.0, 15.65], [-8.97, 2.59, 17.48], [-8.97, 0.0, 18.4], [-6.73, 1.29, 19.31], [-8.97, 0.0, 21.14], [-6.73, 1.29, 22.06], [-8.97, 2.59, 22.97], [-6.73, 1.29, 24.8], [-8.97, 2.56, 25.67], [-8.98, -0.03, 26.7], [-8.96, 2.5, 28.45], [-8.97, 0.01, 29.55], [-6.59, 1.37, 30.34], [-4.49, 2.59, 6.65], [-4.49, -0.0, 7.35], [-2.24, 1.3, 8.35], [-4.48, -0.0, 10.15], [-2.24, 1.29, 11.09], [-4.48, 2.59, 11.99], [-2.24, 1.29, 13.82], [-4.48, 2.59, 14.73], [-4.48, 0.0, 15.65], [-4.48, 2.59, 17.48], [-4.48, 0.0, 18.4], [-2.24, 1.29, 19.31], [-4.48, 0.0, 21.14], [-2.24, 1.29, 22.06], [-4.48, 2.59, 22.97], [-2.24, 1.29, 24.8], [-4.48, 2.58, 25.69], [-4.44, 0.02, 26.71], [-4.46, 2.61, 28.52], [-4.39, 0.02, 29.49], [-1.89, 1.37, 30.41], [-6.73, -1.29, 6.65], [-6.73, 3.88, 7.35], [-4.48, 5.18, 8.35], [-6.73, 3.88, 10.15], [-4.48, 5.18, 11.09], [-6.73, -1.29, 11.99], [-4.48, 5.18, 13.82], [-6.73, -1.29, 14.73], [-6.73, 3.88, 15.65], [-6.73, -1.29, 17.48], [-6.73, 3.88, 18.4], [-4.48, 5.18, 19.31], [-6.73, 3.88, 21.14], [-4.48, 5.18, 22.06], [-6.73, -1.29, 22.97], [-4.48, 5.18, 24.8], [-6.72, -1.27, 25.7], [-6.74, 3.88, 26.61], [-6.67, -1.21, 28.45], [-6.76, 3.86, 29.23], [-4.88, 5.26, 30.43], [-0.0, 2.59, 6.65], [-0.0, -0.0, 7.35], [-8.97, -2.59, 8.35], [-11.21, 3.88, 10.15], [-8.97, -2.59, 11.09], [-0.0, 2.59, 11.99], [-8.97, -2.59, 13.82], [-11.21, -1.29, 14.73], [0.0, 0.0, 15.65], [-11.21, -1.29, 17.48], [0.0, 0.0, 18.4], [-8.97, -2.59, 19.31], [0.0, 0.0, 21.14], [-8.97, -2.59, 22.06], [-11.21, -1.29, 22.97], [-8.97, -2.59, 24.8], [-0.01, 2.6, 25.71], [-11.2, 3.88, 26.63], [-0.06, 2.68, 28.47], [-11.15, 3.84, 29.27], [-8.95, -2.62, 29.84], [-2.24, 6.47, 6.65], [-2.24, 3.88, 7.35], [-11.21, 1.3, 8.35], [-2.24, 3.88, 10.15], [-11.21, 1.29, 11.09], [-2.24, 6.47, 11.99], [-0.0, 5.18, 13.82], [-2.24, 6.47, 14.73], [-2.24, 3.88, 15.65], [-2.24, 6.47, 17.48], [-2.24, 3.88, 18.4], [-0.0, 5.18, 19.31], [-2.24, 3.88, 21.14], [0.0, 5.18, 22.06], [-2.24, 6.47, 22.97], [0.0, 5.18, 24.8], [-2.24, 6.47, 25.7], [-2.29, 3.91, 26.72], [-2.27, 6.47, 28.53], [-2.36, 3.93, 29.52], [-0.14, 5.24, 30.36], [-0.1, 5.38, 50.95], [-4.51, -0.45, 49.87], [-1.51, 5.38, 49.93], [-1.97, -0.45, 50.05], [-3.39, 5.38, 48.62], [-0.58, 5.38, 48.38], [-1.78, -0.45, 47.11], [-4.55, 5.38, 47.14], [-4.64, -0.45, 47.14], [-0.42, 5.38, 45.76], [-3.22, 5.38, 45.76], [-4.62, -0.45, 44.38], [-1.82, 5.38, 44.38], [-1.82, -0.45, 44.38], [-3.22, 5.38, 43.01], [-0.42, 5.38, 43.01], [-1.82, -0.45, 41.63], [-4.62, 5.38, 41.63], [-4.62, -0.45, 41.63], [-0.42, 5.38, 40.25], [-3.22, 5.38, 40.25], [-4.62, -0.45, 38.88], [-1.82, 5.38, 38.88], [-1.82, -0.45, 38.88], [-3.18, 5.39, 37.39], [-0.37, 5.38, 37.54], [-1.8, -0.44, 36.23], [-4.59, 5.38, 36.1], [-4.73, -0.44, 36.09], [-0.69, 5.44, 34.94], [-3.55, 5.41, 34.54], [-4.69, -0.4, 33.29], [-1.73, 5.38, 33.49], [-2.07, -0.48, 33.36], [-0.32, 5.34, 32.3], [-5.71, 1.49, 50.95], [-10.12, 3.44, 49.87], [-7.11, 1.5, 49.93], [-7.58, 3.44, 50.05], [-9.0, 1.5, 48.62], [-6.19, 1.49, 48.38], [-7.38, 3.43, 47.11], [-10.15, 1.49, 47.14], [-10.25, 3.44, 47.14], [-6.02, 1.49, 45.76], [-8.83, 1.49, 45.76], [-10.23, 3.44, 44.38], [-7.42, 1.49, 44.38], [-7.42, 3.44, 44.38], [-8.83, 1.49, 43.01], [-6.02, 1.49, 43.01], [-7.42, 3.44, 41.63], [-10.23, 1.49, 41.63], [-10.23, 3.44, 41.63], [-6.02, 1.49, 40.25], [-8.83, 1.49, 40.25], [-10.23, 3.44, 38.88], [-7.42, 1.49, 38.88], [-7.42, 3.44, 38.88], [-8.78, 1.47, 37.36], [-5.99, 1.51, 37.53], [-7.43, 3.46, 36.22], [-10.21, 1.49, 36.12], [-10.24, 3.43, 36.09], [-6.31, 1.55, 34.9], [-9.17, 1.48, 34.44], [-10.34, 3.46, 33.33], [-7.4, 1.52, 33.48], [-7.72, 3.47, 33.29], [-6.1, 1.53, 32.22], [-0.1, 1.49, 50.95], [-4.51, 3.44, 49.87], [-1.51, 1.5, 49.93], [-1.97, 3.44, 50.05], [-3.39, 1.5, 48.62], [-0.58, 1.49, 48.38], [-1.78, 3.43, 47.11], [-4.55, 1.49, 47.14], [-4.64, 3.44, 47.14], [-0.42, 1.49, 45.76], [-3.22, 1.49, 45.76], [-4.62, 3.44, 44.38], [-1.82, 1.49, 44.38], [-1.82, 3.44, 44.38], [-3.22, 1.49, 43.01], [-0.42, 1.49, 43.01], [-1.82, 3.44, 41.63], [-4.62, 1.49, 41.63], [-4.62, 3.44, 41.63], [-0.42, 1.49, 40.25], [-3.22, 1.49, 40.25], [-4.62, 3.44, 38.88], [-1.82, 1.49, 38.88], [-1.82, 3.44, 38.88], [-3.2, 1.48, 37.39], [-0.41, 1.49, 37.51], [-1.78, 3.45, 36.22], [-4.62, 1.49, 36.16], [-4.65, 3.43, 36.09], [-0.59, 1.43, 34.84], [-3.55, 1.46, 34.51], [-4.66, 3.4, 33.4], [-1.82, 1.5, 33.54], [-2.07, 3.47, 33.54], [-0.81, 1.57, 32.08], [-5.71, 5.38, 50.95], [-10.12, -0.45, 49.87], [-7.11, -2.39, 49.93], [-7.58, -0.45, 50.05], [-9.0, -2.39, 48.62], [-6.19, 5.38, 48.38], [-7.38, -0.45, 47.11], [-10.15, -2.39, 47.14], [-10.25, -0.45, 47.14], [-6.02, 5.38, 45.76], [-8.83, -2.39, 45.76], [-10.23, -0.45, 44.38], [-7.42, -2.39, 44.38], [-7.42, -0.45, 44.38], [-8.83, -2.39, 43.01], [-6.02, 5.38, 43.01], [-7.42, -0.45, 41.63], [-10.23, -2.39, 41.63], [-10.23, -0.45, 41.63], [-6.02, 5.38, 40.25], [-8.83, -2.39, 40.25], [-10.23, -0.45, 38.88], [-7.42, -2.39, 38.88], [-7.42, -0.45, 38.88], [-8.8, -2.37, 37.4], [-6.01, 5.37, 37.52], [-7.41, -0.48, 36.18], [-10.17, -2.39, 36.09], [-10.3, -0.44, 36.06], [-6.27, 5.31, 34.88], [-9.1, -2.38, 34.53], [-10.28, -0.49, 33.27], [-7.25, -2.4, 33.38], [-7.59, -0.49, 33.36], [-5.78, 5.34, 32.24]], "relaxed_positions_A": [[-8.97, 2.59, 6.65], [-8.97, -0.0, 7.35], [-6.73, 1.3, 8.35], [-8.97, -0.0, 10.15], [-6.73, 1.29, 11.09], [-8.97, 2.59, 11.99], [-6.73, 1.29, 13.82], [-8.97, 2.59, 14.73], [-8.97, 0.0, 15.65], [-8.97, 2.59, 17.48], [-8.97, 0.0, 18.4], [-6.73, 1.29, 19.31], [-8.97, 0.0, 21.14], [-6.73, 1.29, 22.06], [-8.97, 2.59, 22.97], [-6.73, 1.29, 24.8], [-8.97, 2.56, 25.69], [-8.97, -0.02, 26.69], [-8.95, 2.5, 28.45], [-8.97, 0.02, 29.6], [-6.59, 1.37, 30.36], [-4.49, 2.59, 6.65], [-4.49, -0.0, 7.35], [-2.24, 1.3, 8.35], [-4.48, -0.0, 10.15], [-2.24, 1.29, 11.09], [-4.48, 2.59, 11.99], [-2.24, 1.29, 13.82], [-4.48, 2.59, 14.73], [-4.48, 0.0, 15.65], [-4.48, 2.59, 17.48], [-4.48, 0.0, 18.4], [-2.24, 1.29, 19.31], [-4.48, 0.0, 21.14], [-2.24, 1.29, 22.06], [-4.48, 2.59, 22.97], [-2.24, 1.29, 24.8], [-4.48, 2.59, 25.72], [-4.44, 0.02, 26.71], [-4.44, 2.6, 28.53], [-4.37, 0.03, 29.54], [-1.89, 1.37, 30.42], [-6.73, -1.29, 6.65], [-6.73, 3.88, 7.35], [-4.48, 5.18, 8.35], [-6.73, 3.88, 10.15], [-4.48, 5.18, 11.09], [-6.73, -1.29, 11.99], [-4.48, 5.18, 13.82], [-6.73, -1.29, 14.73], [-6.73, 3.88, 15.65], [-6.73, -1.29, 17.48], [-6.73, 3.88, 18.4], [-4.48, 5.18, 19.31], [-6.73, 3.88, 21.14], [-4.48, 5.18, 22.06], [-6.73, -1.29, 22.97], [-4.48, 5.18, 24.8], [-6.72, -1.27, 25.72], [-6.74, 3.89, 26.61], [-6.67, -1.23, 28.47], [-6.77, 3.86, 29.26], [-4.86, 5.26, 30.45], [-0.0, 2.59, 6.65], [-0.0, -0.0, 7.35], [-8.97, -2.59, 8.35], [-11.21, 3.88, 10.15], [-8.97, -2.59, 11.09], [0.0, 2.59, 11.99], [-8.97, -2.59, 13.82], [-11.21, -1.29, 14.73], [0.0, 0.0, 15.65], [-11.21, -1.29, 17.48], [0.0, 0.0, 18.4], [-8.97, -2.59, 19.31], [0.0, 0.0, 21.14], [-8.97, -2.59, 22.06], [-11.21, -1.29, 22.97], [-8.97, -2.59, 24.8], [-0.02, 2.61, 25.73], [-11.19, 3.88, 26.64], [-0.03, 2.66, 28.49], [-11.13, 3.84, 29.31], [-8.95, -2.61, 29.92], [-2.24, 6.47, 6.65], [-2.24, 3.88, 7.35], [-11.21, 1.3, 8.35], [-2.24, 3.88, 10.15], [-11.21, 1.29, 11.09], [-2.24, 6.47, 11.99], [0.0, 5.18, 13.82], [-2.24, 6.47, 14.73], [-2.24, 3.88, 15.65], [-2.24, 6.47, 17.48], [-2.24, 3.88, 18.4], [0.0, 5.18, 19.31], [-2.24, 3.88, 21.14], [0.0, 5.18, 22.06], [-2.24, 6.47, 22.97], [0.0, 5.18, 24.8], [-2.24, 6.48, 25.72], [-2.29, 3.92, 26.71], [-2.26, 6.47, 28.53], [-2.36, 3.94, 29.53], [-0.14, 5.24, 30.37], [-0.11, 5.37, 50.94], [-4.52, -0.45, 49.86], [-1.52, 5.37, 49.92], [-1.98, -0.45, 50.04], [-3.4, 5.38, 48.61], [-0.59, 5.37, 48.37], [-1.79, -0.45, 47.1], [-4.56, 5.37, 47.14], [-4.65, -0.45, 47.13], [-0.43, 5.37, 45.75], [-3.23, 5.37, 45.75], [-4.63, -0.45, 44.37], [-1.83, 5.37, 44.37], [-1.83, -0.45, 44.37], [-3.23, 5.37, 43.0], [-0.43, 5.37, 43.0], [-1.83, -0.45, 41.62], [-4.63, 5.37, 41.62], [-4.63, -0.45, 41.62], [-0.43, 5.37, 40.24], [-3.23, 5.37, 40.24], [-4.63, -0.45, 38.87], [-1.83, 5.37, 38.87], [-1.83, -0.45, 38.87], [-3.19, 5.39, 37.39], [-0.38, 5.37, 37.54], [-1.82, -0.45, 36.2], [-4.6, 5.38, 36.1], [-4.74, -0.45, 36.1], [-0.7, 5.42, 34.93], [-3.55, 5.41, 34.54], [-4.69, -0.41, 33.29], [-1.74, 5.37, 33.47], [-2.06, -0.48, 33.38], [-0.32, 5.33, 32.3], [-5.72, 1.49, 50.94], [-10.13, 3.43, 49.86], [-7.12, 1.49, 49.92], [-7.59, 3.43, 50.04], [-9.01, 1.49, 48.61], [-6.2, 1.49, 48.37], [-7.39, 3.43, 47.1], [-10.16, 1.49, 47.14], [-10.26, 3.43, 47.13], [-6.03, 1.49, 45.75], [-8.84, 1.49, 45.75], [-10.24, 3.43, 44.37], [-7.43, 1.49, 44.37], [-7.43, 3.43, 44.37], [-8.84, 1.49, 43.0], [-6.03, 1.49, 43.0], [-7.43, 3.43, 41.62], [-10.24, 1.49, 41.62], [-10.24, 3.43, 41.62], [-6.03, 1.49, 40.24], [-8.84, 1.49, 40.24], [-10.24, 3.43, 38.87], [-7.43, 1.49, 38.87], [-7.43, 3.43, 38.87], [-8.79, 1.47, 37.37], [-6.0, 1.5, 37.54], [-7.45, 3.46, 36.19], [-10.22, 1.49, 36.1], [-10.25, 3.42, 36.1], [-6.31, 1.55, 34.91], [-9.18, 1.47, 34.45], [-10.35, 3.45, 33.31], [-7.4, 1.51, 33.48], [-7.7, 3.46, 33.31], [-6.09, 1.52, 32.23], [-0.11, 1.49, 50.94], [-4.52, 3.43, 49.86], [-1.52, 1.49, 49.92], [-1.98, 3.43, 50.04], [-3.4, 1.49, 48.61], [-0.59, 1.49, 48.37], [-1.79, 3.43, 47.1], [-4.56, 1.49, 47.14], [-4.65, 3.43, 47.13], [-0.43, 1.49, 45.75], [-3.23, 1.49, 45.75], [-4.63, 3.43, 44.37], [-1.83, 1.49, 44.37], [-1.83, 3.43, 44.37], [-3.23, 1.49, 43.0], [-0.43, 1.49, 43.0], [-1.83, 3.43, 41.62], [-4.63, 1.49, 41.62], [-4.63, 3.43, 41.62], [-0.43, 1.49, 40.24], [-3.23, 1.49, 40.24], [-4.63, 3.43, 38.87], [-1.83, 1.49, 38.87], [-1.83, 3.43, 38.87], [-3.21, 1.47, 37.4], [-0.41, 1.49, 37.51], [-1.8, 3.44, 36.2], [-4.64, 1.49, 36.15], [-4.65, 3.43, 36.1], [-0.61, 1.44, 34.84], [-3.56, 1.45, 34.52], [-4.68, 3.4, 33.43], [-1.82, 1.49, 33.53], [-2.08, 3.46, 33.54], [-0.79, 1.57, 32.08], [-5.72, 5.37, 50.94], [-10.13, -0.45, 49.86], [-7.12, -2.39, 49.92], [-7.59, -0.45, 50.04], [-9.01, -2.39, 48.61], [-6.2, 5.37, 48.37], [-7.39, -0.45, 47.1], [-10.16, -2.39, 47.14], [-10.26, -0.45, 47.13], [-6.03, 5.37, 45.75], [-8.84, -2.39, 45.75], [-10.24, -0.45, 44.37], [-7.43, -2.39, 44.37], [-7.43, -0.45, 44.37], [-8.84, -2.39, 43.0], [-6.03, 5.37, 43.0], [-7.43, -0.45, 41.62], [-10.24, -2.39, 41.62], [-10.24, -0.45, 41.62], [-6.03, 5.37, 40.24], [-8.84, -2.39, 40.24], [-10.24, -0.45, 38.87], [-7.43, -2.39, 38.87], [-7.43, -0.45, 38.87], [-8.81, -2.38, 37.4], [-6.02, 5.36, 37.53], [-7.43, -0.48, 36.16], [-10.19, -2.39, 36.09], [-10.31, -0.45, 36.07], [-6.28, 5.31, 34.88], [-9.1, -2.39, 34.52], [-10.29, -0.5, 33.28], [-7.25, -2.41, 33.38], [-7.58, -0.49, 33.39], [-5.77, 5.35, 32.26]], "largest_force_eV_per_A": 0.02}, "notes_on_the_results": {"warnings": ["The slab of SrTiO₃ carries a field, by which its levels are put 0.20 eV lower at the interface than in its middle. The values are less sure for that.", "SrTiO₃'s bare levels, and so the dipole, are those of its partly filled plane, and may be far from a real surface's. So may the line-up, where the crystals hardly bond.", "In r²SCAN's narrower gaps the two crystals' bands overlap, so charge that passes between them may make the offsets too small."]}, "run_times": ["structure search with the learned potential PET-MAD and D3 (245 atoms): 515 s on 16 vCPUs (AMD EPYC).", "r²SCAN+rVV10 potentials and edges of a bulk crystal in our DFT code, 2 runs (3 to 5 atoms): 4 s each on 16 vCPUs (AMD EPYC).", "HSE06 band edges of a bulk crystal in our DFT code, 2 runs (3 to 5 atoms): 5 to 9 s each on 16 vCPUs (AMD EPYC, Intel Xeon).", "r²SCAN+rVV10 relaxation of a slab in our DFT code, 3 runs (105 to 245 atoms): 54 to 643 s each on 16 vCPUs (AMD EPYC, Intel Xeon).", "r²SCAN+rVV10 single point of a slab in our DFT code, 3 runs (105 to 245 atoms): 81 to 584 s each on 16 vCPUs (AMD EPYC)."]}